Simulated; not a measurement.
{"property": "structure and energy of a dislocation's core", "host": "BP", "host_structure": "zinc-blende", "dislocation": "Frank partial of vacancy type", "burgers_vector": "1/3⟨111⟩, 2.62 Å long", "line": "⟨110⟩", "fault_plane": "{111}", "form": "5/7 ring, with every atom fourfold (rings as seen along the line)", "series": "The Frank partial of vacancy type by host and by form, and the dislocations of BP.", "cell": "A periodic cell of 308 atoms, 6.4 Å long along the line, has two straight dislocations of opposite sign, joined by a ribbon of intrinsic stacking fault. Each lies 13 Å from the nearest other, and the cell was strained to cancel its mean stress, except along the line. The two cores are chemically unlike, and can carry opposite charges, which shifts each one's electrostatic potential.", "method": "Plane-wave PAW DFT, at 0 K, with no vibrations or spin–orbit coupling. Every run has a cutoff of 330 eV (the middle of its fade, and below the program's default for many elements) and Gaussian smearing of 0.01 eV. r²SCAN relaxed the structures, at its own lattice. The values in HSE06 and a dielectric-dependent r²SCAN hybrid (11.4% exact exchange, which is 1/ε∞ in r²SCAN) are single points on those. Each supercell's energy follows the DFT code's search for lower electronic states, magnetic ones included. Forces are under 0.005 eV/Å on a 1×1×2 k-mesh that is shifted by a quarter step. The final energies and bands are on Γ-centred meshes, of 1×1×6 in r²SCAN, and 1×1×4 in HSE06 and the dielectric-dependent r²SCAN hybrid.", "search": "Classical potentials, fitted to other crystals of this sort or to this one, relaxed 7346 starts from elasticity, some after heating. DFT relaxed 3 of their low or well-known forms. The learned potential PET-MAD then relaxed 320 random leaps from the lowest, and DFT relaxed 2 of its other forms. Only neutral, stoichiometric cells of this period were tried.", "definition": "Energies are for each Å of one dislocation, as the mean of the two. The excess is over the same atoms in the perfect crystal, and depends on this cell. The core's energy is that less the array's anisotropic elastic energy and the fault's, such that a lone dipole of width d along x has 2 E_core + 2 K ln(d/b) + γd. So it depends on the choice of b as the core's radius. The excess volume is the cell's over the crystal's for the same atoms, at the crystal's length along the line. Forms are compared by the core's energy, with r²SCAN's elastic and fault energies in every method.", "known_errors": "This kind of calculation missed its check against measurements. Only 4 of 11 HSE06 level depths were within a factor of 1.5 (median error 61%), and those of partials in CdTe, ZnSe and GaN, which charge each other in these cells, were 680–850% too deep. r²SCAN matched 9 of 11 imaged forms, no better than guessing, missing AlN's edge and GaN's mixed core. Two spacings in CdTe were 1% and 11% too wide. Energies and bond lengths are unchecked. For the lowest forms of 12 partials and Lomer dislocations, a cell with 1.8 times the atoms changed the core's energy by 0.005 eV/Å (2%) on average, and the array's HSE06 gap by 0.05 eV (5%). Split and metallic cores can change several times as much. In 19 random cases, twice as many leaps from another seed found a lower form twice, by up to 0.015 eV/Å (4%), and once missed the first search's, by 0.07 eV/Å (12%). In 58 tests of r²SCAN, PBEsol and RPBE on small cells, these settings gave forces within 0.5% of those at 600 eV with the default cores.", "doubts": ["Some of these results are doubtful; see the notes after them."], "excess_energy_eV_per_ang": {"r²SCAN": 2.281, "HSE06": 2.323, "dielectric-dependent r²SCAN hybrid": 2.351}, "agreement": "They span 0.070 eV/Å, or 3% of their mean size.", "in_r²SCAN": {"core_energy_eV_per_ang": 1.75, "elastic_energy_eV_per_ang": 0.483, "prefactor_K_eV_per_ang": 0.687, "fault_energy_mJ_per_m2": 76, "excess_volume_ang3_per_ang": 1.9, "crystal": {"lattice_ang": {"a": 4.536}, "stiffness_GPa": {"C11": 362, "C12": 73, "C44": 198}}}, "forms": {"energy_over_r²SCAN's_lowest_form_eV_per_ang": {"a bonding that a classical potential proposed, split or spread over 6 Å": {"r²SCAN": 0.0, "HSE06": 0.0, "dielectric-dependent r²SCAN hybrid": 0.0}, "5/7 ring, with every atom fourfold (rings as seen along the line)": {"r²SCAN": 0.36, "HSE06": 0.377, "dielectric-dependent r²SCAN hybrid": 0.377}}, "agreement": "No method puts another form more than 0.005 eV/Å below r²SCAN's lowest.", "caution": "Some of these results are doubtful; see the notes after them.", "notes_on_the_results": {"caution": ["The forms' two cores ended from 17 to 20 Å apart along x. The elastic term makes up for that only roughly: one 60° core of Si differed by 0.06 eV/Å (18%) between 17 and 21 Å."]}}, "Kohn_Sham_levels": {"about": "In eV above the perfect crystal's valence edge, as the potential at the atoms farthest from the cores places it, and at the mesh's k-points. Each lowest_empty_level includes any fall that r²SCAN finds on a mesh with 3×3 points across the line, which catches valleys away from Γ. They include the shifts from the array's strain and its fault. Where has_gap is false, bands overlap or are partly filled. bands has up to four filled and four empty ones that reach into the gap (in a magnetic cell each is one spin's), each as its lowest and highest level, its filling, and at its end nearest mid-gap its shares within 2.3 bonds of the B core and the P core (where an even spread gives 0.12).", "r²SCAN": {"crystal's_gap": 1.42, "highest_filled_level": 0.58, "lowest_empty_level": 0.56, "has_gap": false}, "HSE06": {"crystal's_gap": 1.96, "highest_filled_level": 0.55, "lowest_empty_level": 0.88, "has_gap": true, "bands": [[-0.22, 0.07, 1.0, 0.17, 0.06], [-0.22, 0.13, 1.0, 0.22, 0.04], [0.04, 0.46, 1.0, 0.88, 0.0], [0.27, 0.55, 1.0, 0.01, 0.88], [1.12, 1.34, 0.0, 0.88, 0.0], [1.35, 2.03, 0.0, 0.0, 0.87], [1.8, 2.51, 0.0, 0.04, 0.28]]}, "dielectric-dependent r²SCAN hybrid": {"crystal's_gap": 2.0, "highest_filled_level": 0.46, "lowest_empty_level": 0.97, "has_gap": true}}, "structure_in_r²SCAN": {"about": "z is along the line, and y normal to {111}. The atoms nearest to a core are given as element, x, y and z in Å from its middle, and Löwdin charge in e (less the cell's mean). Atoms count as bonded within 1.2 times the crystal's bond, and like ones that share no unlike neighbour within 1.22 times their covalent radii's sum and 1.4 bonds (1.5 if both lack a neighbour). A core is named after the element of most of its oddly bonded atoms.", "cell_ang": [[17.77, -16.77, -1.83], [15.87, 16.77, 1.44], [0.0, 0.0, 6.42]], "B core": {"period_ang": 3.21, "in_6.42_ang_of_line": {"rings_of_3_4_5_or_7_atoms": {"5": 4, "7": 6}, "atoms_without_their_four_usual_neighbours": {"B bonded to 2 B and 2 P": 4}}, "shortest_and_longest_bonds_ang": {"B–P": [1.85, 2.19], "B–B": [1.83, 1.9]}, "least_and_greatest_bond_angle_deg": [86, 136], "least_and_greatest_Voronoi_volume_percent_over_the_crystal's": [-12.3, 11.6], "electron's_potential_energy_around_it_over_the_far_atoms'_eV": 0.17, "atoms": ["B -0.07 0.09 2.16 -0.39", "B -0.07 0.09 5.37 -0.39", "B -0.43 0.97 0.60 -0.46", "B -0.43 0.97 3.80 -0.46", "P 1.62 -0.65 6.16 0.60", "P 1.62 -0.65 2.96 0.60", "P -1.32 -1.47 5.07 0.63", "P -1.32 -1.47 1.86 0.63", "P -2.30 0.77 0.31 0.75", "P -2.30 0.77 3.51 0.75", "B 2.54 0.13 4.61 -0.53", "B 2.54 0.13 1.40 -0.53", "B -2.31 -1.10 0.26 -0.70", "B -2.31 -1.10 3.47 -0.70", "P -0.28 2.86 0.28 0.65", "P -0.28 2.86 3.48 0.65", "B 1.61 -2.79 6.41 -0.57", "B 1.61 -2.79 3.20 -0.57", "P 2.49 2.31 4.85 0.55", "P 2.49 2.31 1.64 0.55", "B -3.13 1.41 1.90 -0.72", "B -3.13 1.41 5.11 -0.72", "B -1.13 -3.37 4.97 -0.65", "B -1.13 -3.37 1.76 -0.65", "B 1.62 3.18 3.30 -0.60", "B 1.62 3.18 0.09 -0.60"]}, "P core": {"period_ang": 3.21, "in_6.42_ang_of_line": {"rings_of_3_4_5_or_7_atoms": {"5": 4, "7": 6}, "atoms_without_their_four_usual_neighbours": {"P bonded to 2 B and 2 P": 4}}, "shortest_and_longest_bonds_ang": {"B–P": [1.85, 2.27], "P–P": [2.14, 2.34]}, "least_and_greatest_bond_angle_deg": [83, 142], "least_and_greatest_Voronoi_volume_percent_over_the_crystal's": [-12.1, 16.6], "electron's_potential_energy_around_it_over_the_far_atoms'_eV": -0.06, "atoms": ["P 0.80 0.55 5.92 0.38", "P 0.80 0.55 2.71 0.38", "B -0.89 1.12 1.76 -0.61", "B -0.89 1.12 4.96 -0.61", "P 1.54 -0.83 4.46 0.48", "P 1.54 -0.83 1.25 0.47", "P -1.76 0.27 3.33 0.55", "P -1.76 0.27 0.12 0.55", "B -1.60 -1.99 3.18 -0.56", "B -1.60 -1.99 6.39 -0.56", "B 2.29 1.80 6.15 -0.69", "B 2.29 1.80 2.94 -0.69", "B 1.21 -2.68 4.67 -0.66", "P -0.73 -2.85 1.55 0.58", "P -0.73 -2.85 4.76 0.58", "B 1.21 -2.68 1.47 -0.66", "P -0.77 3.18 1.59 0.58", "P -0.77 3.18 4.80 0.58", "B 3.36 -0.48 4.56 -0.74", "B 3.36 -0.48 1.35 -0.75", "P 3.28 1.38 1.35 0.74", "P 3.28 1.38 4.56 0.74", "B -3.63 0.87 0.07 -0.63", "B -3.63 0.87 3.27 -0.63"]}}, "notes_on_the_results": {"doubts": ["In r²SCAN this cell has little or no gap, so its energy and structure may depend on the few k-points along the line, and a hybrid's gap or moments there can be false.", "The DFT code warned of gap_may_close in HSE06 and the dielectric-dependent r²SCAN hybrid."]}, "run_times": ["r²SCAN relaxations of a clean dipole's atoms and cell, in the DFT code, 4 runs (308 to 312 atoms): 530 to 2,191 s each on 8 vCPUs (AMD EPYC).", "r²SCAN band edges of a clean dipole, in the DFT code, 2 runs (308 atoms): 39 to 137 s each on 16 vCPUs (AMD EPYC).", "r²SCAN band edges of a clean dipole, in the DFT code (308 atoms): 63 s on one H200.", "r²SCAN single point of a clean dipole, with a search for lower electronic states, in the DFT code (308 atoms): 268 s on 16 vCPUs (AMD EPYC).", "HSE06 single point of a clean dipole, with a search for lower electronic states, in the DFT code (308 atoms): 22 s on one H200.", "dielectric-dependent r²SCAN hybrid single point of a clean dipole, with a search for lower electronic states, in the DFT code (308 atoms): 30 s on one H100.", "r²SCAN relaxations of the stacking fault alone, in the DFT code (12 atoms): 25 s on 8 vCPUs (AMD EPYC).", "a search for other forms of the cores, with the learned potential PET-MAD, 2 runs (308 to 312 atoms): 579 to 643 s each on 16 vCPUs (AMD EPYC).", "r²SCAN single point of the perfect supercell, with a search for lower electronic states, in the DFT code (336 atoms): 134 s on 16 vCPUs (AMD EPYC).", "HSE06 single point of the perfect supercell, with a search for lower electronic states, in the DFT code (336 atoms): 25 s on one H200.", "dielectric-dependent r²SCAN hybrid single point of the perfect supercell, with a search for lower electronic states, in the DFT code (336 atoms): 28 s on one H200."]}